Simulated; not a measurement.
{"property": "nucleation of a metal on a surface: a small cluster, flat against heaped", "metal": "Sn", "atoms": 4, "substrate": "monolayer MoTe₂", "series": ["Sn clusters on monolayer MoTe₂, by the number of atoms", "Clusters of 4 atoms on monolayer MoTe₂, by the metal", "Clusters of 4 Sn atoms, by the substrate"], "slab": "It's one free-standing layer. Its cell has 48 atoms.", "method": "Plane-wave PAW DFT, with a dipole correction, a 2×2 k-mesh and 0.03 eV of Gaussian smearing, from which the energies are extrapolated to none. r²SCAN+rVV10 (cutoff 450 eV) chose the structures. PBEsol (420 eV) and rev-vdW-DF2 (420 eV) relaxed those again wherever they give a value, with no wider search. Each of these has its own lattice constant. HSE06+D3(BJ) (420 eV) gives single points on r²SCAN+rVV10's structures. In the DFT code each final energy had a search for lower electronic states with collinear spins, which doesn't try every magnetic order. There is no spin–orbit, zero-point or thermal term, and no vibrations were calculated. The free atom is in each method's lowest state, which needn't be the real atom's.", "search": "The learned potentials PET-MAD-S v1.6.0 and PET-OMat-S v1.0.0 (with D3) and a third one relaxed 450 random, grown and altered starts, and any that split or came within 4.3 Å of its periodic image was dropped. r²SCAN+rVV10 at 450 eV on a 1×1 k-mesh shifted off Γ began to relax 16 of their low structures, and went on with 7, of which 4 had the full settings. A potential also chose some of the relaxations' steps, but every structure here ends on DFT's own forces (at most 0.06 eV/Å, or 0.08 in the other relaxed methods). In PBEsol the lone adatom is a lower one, at another site or spin than the one that is printed, from a separate search for its diffusion in the same cell. The clusters had no such search, so that is left out of the agreement on the binding's sign.", "definitions": "A cluster is heaped if an atom sits on top of others, or stands over 1.2 Å above one and clearly further from the slab, so an upright one counts. Any other is called flat, and can be tilted, puckered or even three-dimensional. Either may be a saddle. One under which a bond of the slab has parted counts apart, as reacted. Reactions, alloying and defects weren't searched for. But for their difference, the energies are of the lower of flat and heaped, and a positive binding is a gain.", "known_errors": "This method missed our own marks against measurements. In r²SCAN+rVV10, dimers' binding on metals had a median error of 47% (0.09 eV; always guessing the measured median gives 34%), too strong in 6 of 14, with the right sign in 10 of 11 changes over 0.1 eV. Lone atoms' binding, nearly all on metals, had a median error of 26% (0.53 eV; always guessing the measured median gives 15%), too strong in 21 of 26, with the right sign in 48 of 62 changes over 0.1 eV. Whether the flat cluster of six is the lower gave the observed wetting in 50 of 59 pairs, and wrongly said 'wets' in 9 and 'does not wet' in 0, while guessing that metals alone are wetted gets 50. No nitride, silica or passivated face was among these. A search of twice the effort from another seed, on 25 random pairs of this sort, ended over 0.1 eV lower for 8 of 129 structures and as much higher for 1 (by at most 1.2 eV, or 11% of that one's binding against free atoms). It found 6 forms that the first hadn't, and missed 3. With a denser mesh (and a metal one layer thicker) or a wider sheet, the binding per atom of 12 clusters of four against free atoms moved by at most 0.09 eV (2%). Heaped less flat moved by at most 0.11 eV (10% of its mean size), but for one case whose new search missed the lowest heap, by 2.0 eV.", "doubts": ["Some of these results are doubtful; see the notes after them."], "energies_eV": {"heaped less flat, for the whole cluster (positive if flat is lower)": {"r²SCAN+rVV10": 0.72, "PBEsol": 0.6, "rev-vdW-DF2": 0.7, "HSE06+D3(BJ)": 0.85}, "binding per atom, against lone adatoms": {"r²SCAN+rVV10": 1.33, "PBEsol": 1.44, "rev-vdW-DF2": 1.36, "HSE06+D3(BJ)": 1.28}, "binding of the last atom, against a lone adatom": {"r²SCAN+rVV10": 1.86, "PBEsol": 1.97, "rev-vdW-DF2": 1.92}, "binding per atom, against free atoms": {"r²SCAN+rVV10": 2.53, "PBEsol": 2.71, "rev-vdW-DF2": 2.54, "HSE06+D3(BJ)": 2.72}, "binding against two clusters, of 2 and 2 atoms": {"r²SCAN+rVV10": 2.18, "PBEsol": 2.16, "rev-vdW-DF2": 2.0, "HSE06+D3(BJ)": 1.9}}, "agreement_on_the_sign": {"heaped less flat, for the whole cluster (positive if flat is lower)": "all 4 methods agree", "binding per atom, against lone adatoms": "all 3 methods agree"}, "structures_in_r²SCAN+rVV10": {"surface_cell_ang": [[14.16, 0.0], [7.08, 12.26]], "flat": {"shape": "planar", "raised_atoms": 0, "distances_between_neighbours_ang": [2.84, 2.84, 2.85, 2.86, 2.99], "each_atom's_nearest_in_the_slab_ang": ["Te 3.85", "Te 3.51", "Te 3.17", "Te 3.18"], "heights_over_the_clean_slab's_highest_atom_but_H_ang": [3.28, 3.41, 3.03, 3.03], "largest_move_of_a_slab_atom_but_H_ang": 0.06, "bader_charge_e": 0.14, "atoms'_Hirshfeld_moments_muB": [0.0, 0.0, 0.0, 0.0], "moment_of_the_cell_muB": 0.0, "highest_filled_and_lowest_empty_level_on_the_mesh_from_the_vacuum_eV": [-4.56, -3.9], "binding_within_the_cluster_lifted_off_and_frozen_eV": 9.07, "binding_of_that_frozen_cluster_to_the_slab_eV": 1.05, "distance_to_its_periodic_image_ang": 9.4, "atoms_from_its_middle_ang": ["Sn 0.01 1.49 0.09", "Sn -0.01 -1.49 0.22", "Sn -2.40 0.01 -0.16", "Sn 2.40 -0.01 -0.15"], "nearest_slab_atoms_ang": ["Te -1.83 0.66 -3.21", "Te 1.81 0.66 -3.20", "Te -0.01 -2.44 -3.16"]}, "heaped": {"shape": "three-dimensional", "raised_atoms": 1, "distances_between_neighbours_ang": [2.83, 2.84, 3.03, 3.06, 3.08, 3.41], "each_atom's_nearest_in_the_slab_ang": ["Te 5.17", "Te 3.39", "Te 3.13, Te 3.56", "Te 3.37"], "heights_over_the_clean_slab's_highest_atom_but_H_ang": [5.08, 3.1, 2.78, 2.88], "largest_move_of_a_slab_atom_but_H_ang": 0.04, "bader_charge_e": 0.17, "atoms'_Hirshfeld_moments_muB": [0.4, 0.5, 0.2, 0.3], "moment_of_the_cell_muB": 2.0, "highest_filled_and_lowest_empty_level_on_the_mesh_from_the_vacuum_eV": [-4.65, -4.12], "binding_within_the_cluster_lifted_off_and_frozen_eV": 8.14, "binding_of_that_frozen_cluster_to_the_slab_eV": 1.26, "distance_to_its_periodic_image_ang": 10.9, "atoms_from_its_middle_ang": ["Sn 0.06 -0.45 1.62", "Sn -0.45 1.79 -0.36", "Sn -1.45 -1.11 -0.68", "Sn 1.84 -0.22 -0.58"], "nearest_slab_atoms_ang": ["Te -0.03 -1.54 -3.43", "Te 1.73 1.53 -3.45", "Te -1.83 1.52 -3.44", "Te -3.62 -1.56 -3.47", "Te 3.52 -1.58 -3.47"]}}, "states_in_HSE06+D3(BJ)": {"flat": {"moment_of_the_cell_muB": 0.0, "highest_filled_and_lowest_empty_level_on_the_mesh_from_the_vacuum_eV": [-4.59, -3.69]}, "heaped": {"moment_of_the_cell_muB": 2.0, "highest_filled_and_lowest_empty_level_on_the_mesh_from_the_vacuum_eV": [-4.7, -3.97]}, "clean slab": {"band_edges_from_the_vacuum_on_a_3x3_mesh_through_Gamma_eV": [-5.21, -3.7]}, "D3's_part_of_heaped_less_flat_which_can_jump_with_coordination_eV": 0.16}, "lone_adatom": {"binding_against_the_free_atom_eV": {"r²SCAN+rVV10": 1.2, "PBEsol": 1.27, "rev-vdW-DF2": 1.18, "HSE06+D3(BJ)": 1.44}, "in_r²SCAN+rVV10": {"each_atom's_nearest_in_the_slab_ang": ["Te 2.83"], "heights_over_the_clean_slab's_highest_atom_but_H_ang": [2.74], "largest_move_of_a_slab_atom_but_H_ang": 0.09, "bader_charge_e": 0.14, "atoms'_Hirshfeld_moments_muB": [1.4], "moment_of_the_cell_muB": 2.0, "highest_filled_and_lowest_empty_level_on_the_mesh_from_the_vacuum_eV": [-4.57, -3.8]}}, "free_atom's_unpaired_electrons": {"r²SCAN+rVV10": 2.0, "PBEsol": 2.0, "rev-vdW-DF2": 2.0, "HSE06+D3(BJ)": 2.0}, "clean_slab_in_r²SCAN+rVV10": {"band_edges_from_the_vacuum_on_a_3x3_mesh_through_Gamma_eV": [-5.07, -3.9]}, "other_runs": "Those of the lone adatom, the clean slab and the other references are in this pair's record of two atoms, and each smaller cluster's in its own.", "notes_on_the_results": {"doubts": ["The program questioned the state or energy of the heaped cluster in HSE06+D3(BJ) (unconfirmed_state), the free atom in PBEsol (fractionally_occupied_shell) and the free atom in rev-vdW-DF2 (fractionally_occupied_shell)."]}, "run_times": ["relaxations with a learned potential, and not DFT, 5 runs (52 atoms): 1 to 12 s each on one shared H100.", "search for a cluster's structures on the learned potential PET-MAD-S v1.6.0 (52 atoms): 166 s on 8 vCPUs (Intel Xeon).", "search for a cluster's structures on the learned potential PET-OMat-S v1.0.0 (52 atoms): 151 s on 8 vCPUs (Intel Xeon).", "r²SCAN+rVV10 points of a first look at a cluster, in the DFT code, 7 runs (52 atoms): 11 to 16 s each on one H100.", "r²SCAN+rVV10 points of a first look at a cluster (first steps chosen on PET-MAD-S v1.6.0, corrected to them), in the DFT code, 5 runs (52 atoms): 18 to 19 s each on one H100.", "r²SCAN+rVV10 points of a first look at a cluster (first steps chosen on PET-OMat-S v1.0.0, corrected to them), in the DFT code, 4 runs (52 atoms): 18 to 24 s each on one H100.", "r²SCAN+rVV10 points that relax a cluster (first steps chosen on PET-MAD-S v1.6.0, corrected to them), in the DFT code, 4 runs (52 atoms): 16 to 33 s each on one H100.", "r²SCAN+rVV10 points that relax a cluster, in the DFT code, 2 runs (52 atoms): 13 to 20 s each on one H100.", "r²SCAN+rVV10 points that relax a cluster (first steps chosen on PET-OMat-S v1.0.0, corrected to them), in the DFT code (52 atoms): 32 s on one H100.", "r²SCAN+rVV10 points that relax a cluster, with the search for lower states (first steps chosen on PET-MAD-S v1.6.0, corrected to them), in the DFT code, 3 runs (52 atoms): 38 to 43 s each on one H100.", "r²SCAN+rVV10 points that relax a cluster, with the search for lower states (first steps chosen on PET-OMat-S v1.0.0, corrected to them), in the DFT code (52 atoms): 28 s on one H100.", "PBEsol points that relax a cluster, with the search for lower states (first steps chosen on PET-MAD-S v1.6.0, corrected to them), in the DFT code (52 atoms): 30 s on one H100.", "rev-vdW-DF2 points that relax a cluster, with the search for lower states (first steps chosen on PET-MAD-S v1.6.0, corrected to them), in the DFT code (52 atoms): 24 s on one H100.", "HSE06+D3(BJ) single point of a cluster on its slab, with the search for lower states, in the DFT code, 2 runs (52 atoms): 65 to 118 s each on one H100.", "r²SCAN+rVV10 single points of a cluster lifted off its slab, with the search for lower states, in the DFT code, 2 runs (4 atoms): 10 to 12 s each on one H100.", "PBEsol points that relax a cluster, with the search for lower states (first steps chosen on PET-OMat-S v1.0.0, corrected to them), in the DFT code (52 atoms): 65 s on one H100.", "rev-vdW-DF2 points that relax a cluster, with the search for lower states (first steps chosen on PET-OMat-S v1.0.0, corrected to them), in the DFT code (52 atoms): 43 s on one H100."]}